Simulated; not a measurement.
{"formula": "Ba5Pd2Bi", "space_group": "I4/mcm", "property": "Bader charges", "method": {"name": "r²SCAN, with Bader's analysis of the density", "program": "our DFT code", "known_error": "In our tests on over 100 crystals, our DFT code's and VASP's mean charges of an element differed by 0.01 e in the median, and by about 0.3 e at most, in perchlorates, where our DFT code's match a calculation with all the electrons."}, "notes": ["A Bader charge is not an oxidation state: in a salt it's usually smaller, and in an alloy it also counts how the atoms share the space.", "Our own script averages the atoms' charges, and gives any maximum of the density on a bond between two like atoms of a non-metal or metalloid to those atoms.", "Electrons between the atoms, as in an electride, count as an atom's unless the density has a maximum there.", "The values leave out spin–orbit coupling."], "caution": "The crystal's structure or ground state is in some doubt; see the notes after the results.", "structure": {"cell": {"a": 8.846, "c": 15.628}, "sites": [["Ba", "4c", 0, 0, 0], ["Ba", "16l", 0.1651, 0.6651, 0.1362], ["Pd", "8h", 0.3756, 0.8756, 0], ["Bi", "4a", 0, 0, 0.25]], "relaxed_in": "r²SCAN", "starting_structure": "a guess, made by putting other elements into another crystal's structure, and relaxing or resizing it with learned potentials"}, "values": {"mean_charges_e": {"Ba": 1.02, "Pd": -1.56, "Bi": -1.91}, "mean_basin_volumes_Å3": {"Ba": 33.8, "Pd": 38.0, "Bi": 59.4}, "electrons_outside_the_atoms_per_formula_unit": 0.06}, "ground_state": {"method": "r²SCAN", "program": "our DFT code", "energy_above_hull_meV_per_atom": 37, "magnetic_order": "ferromagnetic", "kind_of_order_is_decided_in_this_method": false}, "notes_on_the_results": {"notes": ["The density has maxima away from the nuclei, whose 0.06 electrons per formula unit belong to no atom.", "The remaining notes are on the crystal's structure and ground state.", "The magnetic order is undecided, since a rougher run with opposed spins, which are slight within the atomic spheres, ended near or below parallel spins and wasn't followed up. DFT often gives a metal weak moments that the real one lacks, so this one's may not be real."]}, "run_times": {"this_property": ["Our DFT code, r²SCAN single point with Bader charges (16 atoms, 144 k-points, spin-polarised): 30 s on 16 vCPUs (AMD EPYC)."]}}